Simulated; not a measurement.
{"series": "Thermal ALD on CoAl(110) from Co(acac)3", "what_changes": "the co-reactant", "about": "These values are gathered from the members' own records, and the series may have further members that aren't given here. A pair of members is compared in the methods that have both. The methods disagree on it if two put it in opposite orders, each by more than any stated margin, and it's otherwise too close to tell if one is within that margin. Signs are counted likewise. A percentage is null where the mean size is within the margin. Agreement between methods doesn't show that they're right.", "quantities": [{"quantity": "the lowest temperature at which the film grows, limited or not, in K", "methods_and_checks": ["Our own mean-field simulations of thermal ALD on one face of the film, every 25 °C from 50 to 650 °C, with rate constants from plane-wave DFT: rev-vdW-DF2's structures and vibrations, and each functional's single points. Doses are 10 Pa of the precursor for 2 s and 100 Pa of each co-reactant for 10 s. optB88-vdW is close kin to rev-vdW-DF2, and RPBE has no dispersion, which can give a molecule a false barrier to landing. The model has only the film's own surface and buries free carbon only where a quantity says so, so it can miss the decomposition that ends a real window. It assumes that by-products never return, so that an uphill cycle can run, that a dose of Si or B limits itself, and that just one layer of a compound film can react in a cycle, and mixes freely. It also assumes that H and a co-reactant's own species don't crowd the precursor's, though in DFT's layers they do. Many windows rest on that, so a note gives rev-vdW-DF2's value with shared crowding where it differs. Each cycle has its own list of steps, whose choice can change a carbon-bearing precursor's growth hundreds of times, and decide whether there is any. A full layer can jam, since a step's products need their whole size in it, which can give a false lack of growth. Growth can be very sensitive to those sizes: making one residue 7% smaller cut one cycle's a hundredfold, and giving fragments that differ only in H their own sizes, in place of one, moved some onsets by over 200 K, in several functionals alike. Growth counts as the film's where it's near its composition, the precursor doesn't go on depositing with its residues, and no one foreign solid stays favoured, with over one atom a nm² of its foreign elements on the face, through all the doses (in unlimited growth, the precursor's) of the last cycle, or of most of the last ones where they swing. One usually is after some dose, so a real film may be impure. Growth doesn't count as self-limited where a longer dose of the precursor, or of a co-reactant with Al or Zn, was found to raise the deposit steeply, to several layers. All four functionals put every checked deposition from a halide, a carbonyl or RuO4 too far uphill, by about half of its enthalpy's mean size, so a lack of growth, or etching, may be false even where they agree. This model missed our pass mark against published processes (70% of each outcome right, and temperatures within 50 K, better than guessing their median and 75% in order). So did an earlier version, whose cases guided its changes. It ran at its own doses, on flat faces, and is fitted to no case, but wasn't built blind to any. Growth counted, self-limited or not, at any temperature that the paper tried, unless one foreign solid stayed favoured. The figures are rev-vdW-DF2's. Its new cases are too few for a pass. Of 6 processes that grew the metal, it grew it in 3, but all of those are just old cases with one more dose. In 6 that grew an oxide or a nitride, it grew no metal, but nothing else either. For 7 precursors, its temperatures of decomposition were a mean 219 K from the published ones (42% of the absolute temperature; +162 K with its sign), or 120 K (23%; +40 K) if their carbon can become graphite, against 85 K for guessing their median. Many of the published ones are only upper bounds, and one is disputed. On the old cases, which are no test of the changes, it grew the metal in 19 of the 24 that did (RPBE in 4, and rev-vdW-DF2 in 2 if every adsorbate crowds every other), and wrongly in 3 of the 11 that didn't. It was off by 78 K (16%; +58 K) in 18 lowest reported temperatures of growth, against 47 K for guessing, and by 267 K (50%; +255 K) in 8 of decomposition, or 126 K (24%; +37 K) with graphite, against 86 K. Temperatures outside 50 to 650 °C count as those ends, and without graphite 9 of the 15 precursors didn't decompose below 650 °C. Most of the processes that grew the metal burn the ligands of Ru, Rh or Ir, and none confirms the model's growth from a chloride, or of a silicide or an aluminide. The model also missed our pass mark on published processes for Co, Cu, Ni, Pt, W and four nitrides, with no silicide or aluminide among them. They were listed beforehand, but the model was then changed after runs on closely related cycles, and a few weren't calculated. In rev-vdW-DF2 it grew the metal in 13 of 15 that did (7 if every adsorbate crowds every other, and 4 in RPBE), though two of those were only a Cu precursor's own decomposition. The count stayed at 13 until more of nitrogen's steps were added, which made it 14, but that came after these results had been seen, so the gain is no test. It grew the metal in just 2 of 12 more that had been set aside as poorer tests. It grew a conducting nitride in 2 of 10 that did, and only from 450 °C. Of 28 that gave an oxide, another nitride or nothing, it wrongly grew the conductor in 11 (4 with that crowding), and nothing in 14. With O₂ or O₃ as the only co-reactant, all 12 processes of Co, Cu, Ni and W really gave oxides, but it gave the metal in 7. It was off by a mean 122 K (23% of the absolute temperature; +89 K with its sign) in 11 lowest reported temperatures of growth, most of all on the nitrides, against 79 K for guessing their median. In 11 temperatures of decomposition, many only bounds and none on Cu or Ni, it was off by 264 K (51%; +264 K), or 135 K (26%; +84 K) with graphite, against 66 K. Those figures count as 650 °C the 2 that didn't grow below that, and the 7 that didn't decompose (1 with graphite)."], "members": [{"member": "Al(C2H5)3", "note": "None up to 923 K in rev-vdW-DF2, r²SCAN+rVV10, optB88-vdW and RPBE. The precursor's carbon has no sink in the model's main runs, so any that stays shuts the face, and limits the growth by assumption. A lack of deposition by the precursor alone, or a window's upper end, is therefore no sign that it's stable. In the other limit, if its carbon can also become graphite with no barrier, which may be too easy, the precursor alone first goes on depositing at 550 °C in rev-vdW-DF2. Only bare C atoms and chains become graphite, so any other fragments can jam the face, and delay that by over 100 K."}, {"member": "Al(CH3)2Cl and then H2", "note": "None up to 923 K in RPBE. With shared crowding, 648 K. The cycles already deposit from 598 K in rev-vdW-DF2 (solid Al2O3), 698 K in r²SCAN+rVV10 (solid Al2O3) and 648 K in optB88-vdW (solid Al2O3), and only the favouring of that solid keeps this from counting. How much of it would form wasn't calculated. At 400 °C rev-vdW-DF2 favours solid Al2O3 after Co(acac)3, by 1.10 eV an atom; and C after Al(CH3)2Cl, by 1.82 eV an atom. The model keeps such atoms on top, for another dose to remove, so a real film may be less pure, or that solid. The precursor's carbon has no sink in the model's main runs, so any that stays shuts the face, and limits the growth by assumption. A lack of deposition by the precursor alone, or a window's upper end, is therefore no sign that it's stable. In the other limit, if its carbon can also become graphite with no barrier, which may be too easy, the precursor alone first goes on depositing at 550 °C in rev-vdW-DF2. Only bare C atoms and chains become graphite, so any other fragments can jam the face, and delay that by over 100 K.", "rev-vdW-DF2": 673.0, "r²SCAN+rVV10": 773.0, "optB88-vdW": 673.0}, {"member": "Al(CH3)3", "note": "None up to 923 K in rev-vdW-DF2, r²SCAN+rVV10, optB88-vdW and RPBE. The precursor's carbon has no sink in the model's main runs, so any that stays shuts the face, and limits the growth by assumption. A lack of deposition by the precursor alone, or a window's upper end, is therefore no sign that it's stable. In the other limit, if its carbon can also become graphite with no barrier, which may be too easy, the precursor alone first goes on depositing at 550 °C in rev-vdW-DF2. Only bare C atoms and chains become graphite, so any other fragments can jam the face, and delay that by over 100 K."}, {"member": "Al(CH3)3 and then H2", "note": "None up to 923 K in rev-vdW-DF2, r²SCAN+rVV10 and RPBE. The precursor's carbon has no sink in the model's main runs, so any that stays shuts the face, and limits the growth by assumption. A lack of deposition by the precursor alone, or a window's upper end, is therefore no sign that it's stable. In the other limit, if its carbon can also become graphite with no barrier, which may be too easy, the precursor alone first goes on depositing at 550 °C in rev-vdW-DF2. Only bare C atoms and chains become graphite, so any other fragments can jam the face, and delay that by over 100 K.", "optB88-vdW": 798.0}, {"member": "Al(CH3CH(CH2)CH3)3", "note": "None up to 923 K in rev-vdW-DF2, r²SCAN+rVV10, optB88-vdW and RPBE. The precursor's carbon has no sink in the model's main runs, so any that stays shuts the face, and limits the growth by assumption. A lack of deposition by the precursor alone, or a window's upper end, is therefore no sign that it's stable. In the other limit, if its carbon can also become graphite with no barrier, which may be too easy, the precursor alone first goes on depositing at 550 °C in rev-vdW-DF2. Only bare C atoms and chains become graphite, so any other fragments can jam the face, and delay that by over 100 K."}, {"member": "Al(N(CH3)2)3 and then H2", "note": "None up to 923 K in rev-vdW-DF2, r²SCAN+rVV10 and RPBE. The precursor's carbon has no sink in the model's main runs, so any that stays shuts the face, and limits the growth by assumption. A lack of deposition by the precursor alone, or a window's upper end, is therefore no sign that it's stable. In the other limit, if its carbon can also become graphite with no barrier, which may be too easy, the precursor alone first goes on depositing at 550 °C in rev-vdW-DF2. Only bare C atoms and chains become graphite, so any other fragments can jam the face, and delay that by over 100 K.", "optB88-vdW": 798.0}, {"member": "AlCl3 and then H2", "note": "None up to 923 K in r²SCAN+rVV10, optB88-vdW and RPBE. With shared crowding, none. The precursor's carbon has no sink in the model's main runs, so any that stays shuts the face, and limits the growth by assumption. A lack of deposition by the precursor alone, or a window's upper end, is therefore no sign that it's stable. In the other limit, if its carbon can also become graphite with no barrier, which may be too easy, the precursor alone first goes on depositing at 550 °C in rev-vdW-DF2. Only bare C atoms and chains become graphite, so any other fragments can jam the face, and delay that by over 100 K.", "rev-vdW-DF2": 698.0}, {"member": "AlH(CH3)2", "note": "None up to 923 K in rev-vdW-DF2, r²SCAN+rVV10, optB88-vdW and RPBE. The precursor's carbon has no sink in the model's main runs, so any that stays shuts the face, and limits the growth by assumption. A lack of deposition by the precursor alone, or a window's upper end, is therefore no sign that it's stable. In the other limit, if its carbon can also become graphite with no barrier, which may be too easy, the precursor alone first goes on depositing at 550 °C in rev-vdW-DF2. Only bare C atoms and chains become graphite, so any other fragments can jam the face, and delay that by over 100 K."}, {"member": "AlH3(N(CH3)3)", "note": "None up to 923 K in rev-vdW-DF2, r²SCAN+rVV10, optB88-vdW and RPBE. The precursor's carbon has no sink in the model's main runs, so any that stays shuts the face, and limits the growth by assumption. A lack of deposition by the precursor alone, or a window's upper end, is therefore no sign that it's stable. In the other limit, if its carbon can also become graphite with no barrier, which may be too easy, the precursor alone first goes on depositing at 550 °C in rev-vdW-DF2. Only bare C atoms and chains become graphite, so any other fragments can jam the face, and delay that by over 100 K."}, {"member": "AlI3 and then H2", "note": "None up to 923 K in RPBE. With shared crowding, 798 K. The cycles already deposit from 648 K in rev-vdW-DF2 (solid Al2O3), 723 K in r²SCAN+rVV10 (solid Al2O3) and 673 K in optB88-vdW (solid Al2O3), and only the favouring of that solid keeps this from counting. How much of it would form wasn't calculated. At 400 °C rev-vdW-DF2 favours solid Al2O3 after Co(acac)3, by 0.90 eV an atom; and C after AlI3, by 0.58 eV an atom. The model keeps such atoms on top, for another dose to remove, so a real film may be less pure, or that solid. The precursor's carbon has no sink in the model's main runs, so any that stays shuts the face, and limits the growth by assumption. A lack of deposition by the precursor alone, or a window's upper end, is therefore no sign that it's stable. In the other limit, if its carbon can also become graphite with no barrier, which may be too easy, the precursor alone first goes on depositing at 550 °C in rev-vdW-DF2. Only bare C atoms and chains become graphite, so any other fragments can jam the face, and delay that by over 100 K.", "rev-vdW-DF2": 673.0, "r²SCAN+rVV10": 748.0, "optB88-vdW": 698.0}], "agreement": {"margin": 25.0, "all methods": {"on_each_member's_sign": {"agree": 2, "disagree": 0}, "on_each_pair's_order": {"agree": 0, "disagree": 0, "too_close_to_tell": 1}}, "rev-vdW-DF2 against optB88-vdW": {"on_each_member's_sign": {"agree": 2, "disagree": 0}, "on_each_pair's_order": {"agree": 0, "disagree": 0, "too_close_to_tell": 1}, "mean_difference": -12.5, "mean_absolute_difference_as_percent_of_the_mean_size": 1.8, "mean_absolute_difference_in_changes_between_members_as_percent_of_their_mean_size": null}, "r²SCAN+rVV10 against optB88-vdW": {"on_each_member's_sign": {"agree": 2, "disagree": 0}, "on_each_pair's_order": {"agree": 0, "disagree": 0, "too_close_to_tell": 1}, "mean_difference": 75.0, "mean_absolute_difference_as_percent_of_the_mean_size": 10.9, "mean_absolute_difference_in_changes_between_members_as_percent_of_their_mean_size": null}}}, {"quantity": "the width of the film's window of self-limited growth up to 400 °C, in K (25 for each temperature in it)", "methods_and_checks": ["Our own mean-field simulations of thermal ALD on one face of the film, every 25 °C from 50 to 650 °C, with rate constants from plane-wave DFT: rev-vdW-DF2's structures and vibrations, and each functional's single points. Doses are 10 Pa of the precursor for 2 s and 100 Pa of each co-reactant for 10 s. optB88-vdW is close kin to rev-vdW-DF2, and RPBE has no dispersion, which can give a molecule a false barrier to landing. The model has only the film's own surface and buries free carbon only where a quantity says so, so it can miss the decomposition that ends a real window. It assumes that by-products never return, so that an uphill cycle can run, that a dose of Si or B limits itself, and that just one layer of a compound film can react in a cycle, and mixes freely. It also assumes that H and a co-reactant's own species don't crowd the precursor's, though in DFT's layers they do. Many windows rest on that, so a note gives rev-vdW-DF2's value with shared crowding where it differs. Each cycle has its own list of steps, whose choice can change a carbon-bearing precursor's growth hundreds of times, and decide whether there is any. A full layer can jam, since a step's products need their whole size in it, which can give a false lack of growth. Growth can be very sensitive to those sizes: making one residue 7% smaller cut one cycle's a hundredfold, and giving fragments that differ only in H their own sizes, in place of one, moved some onsets by over 200 K, in several functionals alike. Growth counts as the film's where it's near its composition, the precursor doesn't go on depositing with its residues, and no one foreign solid stays favoured, with over one atom a nm² of its foreign elements on the face, through all the doses (in unlimited growth, the precursor's) of the last cycle, or of most of the last ones where they swing. One usually is after some dose, so a real film may be impure. Growth doesn't count as self-limited where a longer dose of the precursor, or of a co-reactant with Al or Zn, was found to raise the deposit steeply, to several layers. All four functionals put every checked deposition from a halide, a carbonyl or RuO4 too far uphill, by about half of its enthalpy's mean size, so a lack of growth, or etching, may be false even where they agree. This model missed our pass mark against published processes (70% of each outcome right, and temperatures within 50 K, better than guessing their median and 75% in order). So did an earlier version, whose cases guided its changes. It ran at its own doses, on flat faces, and is fitted to no case, but wasn't built blind to any. Growth counted, self-limited or not, at any temperature that the paper tried, unless one foreign solid stayed favoured. The figures are rev-vdW-DF2's. Its new cases are too few for a pass. Of 6 processes that grew the metal, it grew it in 3, but all of those are just old cases with one more dose. In 6 that grew an oxide or a nitride, it grew no metal, but nothing else either. For 7 precursors, its temperatures of decomposition were a mean 219 K from the published ones (42% of the absolute temperature; +162 K with its sign), or 120 K (23%; +40 K) if their carbon can become graphite, against 85 K for guessing their median. Many of the published ones are only upper bounds, and one is disputed. On the old cases, which are no test of the changes, it grew the metal in 19 of the 24 that did (RPBE in 4, and rev-vdW-DF2 in 2 if every adsorbate crowds every other), and wrongly in 3 of the 11 that didn't. It was off by 78 K (16%; +58 K) in 18 lowest reported temperatures of growth, against 47 K for guessing, and by 267 K (50%; +255 K) in 8 of decomposition, or 126 K (24%; +37 K) with graphite, against 86 K. Temperatures outside 50 to 650 °C count as those ends, and without graphite 9 of the 15 precursors didn't decompose below 650 °C. Most of the processes that grew the metal burn the ligands of Ru, Rh or Ir, and none confirms the model's growth from a chloride, or of a silicide or an aluminide. The model also missed our pass mark on published processes for Co, Cu, Ni, Pt, W and four nitrides, with no silicide or aluminide among them. They were listed beforehand, but the model was then changed after runs on closely related cycles, and a few weren't calculated. In rev-vdW-DF2 it grew the metal in 13 of 15 that did (7 if every adsorbate crowds every other, and 4 in RPBE), though two of those were only a Cu precursor's own decomposition. The count stayed at 13 until more of nitrogen's steps were added, which made it 14, but that came after these results had been seen, so the gain is no test. It grew the metal in just 2 of 12 more that had been set aside as poorer tests. It grew a conducting nitride in 2 of 10 that did, and only from 450 °C. Of 28 that gave an oxide, another nitride or nothing, it wrongly grew the conductor in 11 (4 with that crowding), and nothing in 14. With O₂ or O₃ as the only co-reactant, all 12 processes of Co, Cu, Ni and W really gave oxides, but it gave the metal in 7. It was off by a mean 122 K (23% of the absolute temperature; +89 K with its sign) in 11 lowest reported temperatures of growth, most of all on the nitrides, against 79 K for guessing their median. In 11 temperatures of decomposition, many only bounds and none on Cu or Ni, it was off by 264 K (51%; +264 K), or 135 K (26%; +84 K) with graphite, against 66 K. Those figures count as 650 °C the 2 that didn't grow below that, and the 7 that didn't decompose (1 with graphite)."], "members": [{"member": "Al(C2H5)3", "note": "The precursor's carbon has no sink in the model's main runs, so any that stays shuts the face, and limits the growth by assumption. A lack of deposition by the precursor alone, or a window's upper end, is therefore no sign that it's stable. In the other limit, if its carbon can also become graphite with no barrier, which may be too easy, the precursor alone first goes on depositing at 550 °C in rev-vdW-DF2. Only bare C atoms and chains become graphite, so any other fragments can jam the face, and delay that by over 100 K.", "rev-vdW-DF2": 0.0, "r²SCAN+rVV10": 0.0, "optB88-vdW": 0.0, "RPBE": 0.0}, {"member": "Al(CH3)2Cl and then H2", "note": "With shared crowding, 50 K. At 400 °C rev-vdW-DF2 favours solid Al2O3 after Co(acac)3, by 1.10 eV an atom; and C after Al(CH3)2Cl, by 1.82 eV an atom. The model keeps such atoms on top, for another dose to remove, so a real film may be less pure, or that solid. The precursor's carbon has no sink in the model's main runs, so any that stays shuts the face, and limits the growth by assumption. A lack of deposition by the precursor alone, or a window's upper end, is therefore no sign that it's stable. In the other limit, if its carbon can also become graphite with no barrier, which may be too easy, the precursor alone first goes on depositing at 550 °C in rev-vdW-DF2. Only bare C atoms and chains become graphite, so any other fragments can jam the face, and delay that by over 100 K.", "rev-vdW-DF2": 25.0, "r²SCAN+rVV10": 0.0, "optB88-vdW": 25.0, "RPBE": 0.0}, {"member": "Al(CH3)3", "note": "The precursor's carbon has no sink in the model's main runs, so any that stays shuts the face, and limits the growth by assumption. A lack of deposition by the precursor alone, or a window's upper end, is therefore no sign that it's stable. In the other limit, if its carbon can also become graphite with no barrier, which may be too easy, the precursor alone first goes on depositing at 550 °C in rev-vdW-DF2. Only bare C atoms and chains become graphite, so any other fragments can jam the face, and delay that by over 100 K.", "rev-vdW-DF2": 0.0, "r²SCAN+rVV10": 0.0, "optB88-vdW": 0.0, "RPBE": 0.0}, {"member": "Al(CH3)3 and then H2", "note": "The precursor's carbon has no sink in the model's main runs, so any that stays shuts the face, and limits the growth by assumption. A lack of deposition by the precursor alone, or a window's upper end, is therefore no sign that it's stable. In the other limit, if its carbon can also become graphite with no barrier, which may be too easy, the precursor alone first goes on depositing at 550 °C in rev-vdW-DF2. Only bare C atoms and chains become graphite, so any other fragments can jam the face, and delay that by over 100 K.", "rev-vdW-DF2": 0.0, "r²SCAN+rVV10": 0.0, "optB88-vdW": 0.0, "RPBE": 0.0}, {"member": "Al(CH3CH(CH2)CH3)3", "note": "The precursor's carbon has no sink in the model's main runs, so any that stays shuts the face, and limits the growth by assumption. A lack of deposition by the precursor alone, or a window's upper end, is therefore no sign that it's stable. In the other limit, if its carbon can also become graphite with no barrier, which may be too easy, the precursor alone first goes on depositing at 550 °C in rev-vdW-DF2. Only bare C atoms and chains become graphite, so any other fragments can jam the face, and delay that by over 100 K.", "rev-vdW-DF2": 0.0, "r²SCAN+rVV10": 0.0, "optB88-vdW": 0.0, "RPBE": 0.0}, {"member": "Al(N(CH3)2)3 and then H2", "note": "The precursor's carbon has no sink in the model's main runs, so any that stays shuts the face, and limits the growth by assumption. A lack of deposition by the precursor alone, or a window's upper end, is therefore no sign that it's stable. In the other limit, if its carbon can also become graphite with no barrier, which may be too easy, the precursor alone first goes on depositing at 550 °C in rev-vdW-DF2. Only bare C atoms and chains become graphite, so any other fragments can jam the face, and delay that by over 100 K.", "rev-vdW-DF2": 0.0, "r²SCAN+rVV10": 0.0, "optB88-vdW": 0.0, "RPBE": 0.0}, {"member": "AlCl3 and then H2", "note": "The precursor's carbon has no sink in the model's main runs, so any that stays shuts the face, and limits the growth by assumption. A lack of deposition by the precursor alone, or a window's upper end, is therefore no sign that it's stable. In the other limit, if its carbon can also become graphite with no barrier, which may be too easy, the precursor alone first goes on depositing at 550 °C in rev-vdW-DF2. Only bare C atoms and chains become graphite, so any other fragments can jam the face, and delay that by over 100 K.", "rev-vdW-DF2": 0.0, "r²SCAN+rVV10": 0.0, "optB88-vdW": 0.0, "RPBE": 0.0}, {"member": "AlH(CH3)2", "note": "The precursor's carbon has no sink in the model's main runs, so any that stays shuts the face, and limits the growth by assumption. A lack of deposition by the precursor alone, or a window's upper end, is therefore no sign that it's stable. In the other limit, if its carbon can also become graphite with no barrier, which may be too easy, the precursor alone first goes on depositing at 550 °C in rev-vdW-DF2. Only bare C atoms and chains become graphite, so any other fragments can jam the face, and delay that by over 100 K.", "rev-vdW-DF2": 0.0, "r²SCAN+rVV10": 0.0, "optB88-vdW": 0.0, "RPBE": 0.0}, {"member": "AlH3(N(CH3)3)", "note": "The precursor's carbon has no sink in the model's main runs, so any that stays shuts the face, and limits the growth by assumption. A lack of deposition by the precursor alone, or a window's upper end, is therefore no sign that it's stable. In the other limit, if its carbon can also become graphite with no barrier, which may be too easy, the precursor alone first goes on depositing at 550 °C in rev-vdW-DF2. Only bare C atoms and chains become graphite, so any other fragments can jam the face, and delay that by over 100 K.", "rev-vdW-DF2": 0.0, "r²SCAN+rVV10": 0.0, "optB88-vdW": 0.0, "RPBE": 0.0}, {"member": "AlI3 and then H2", "note": "With shared crowding, 0 K. At 400 °C rev-vdW-DF2 favours solid Al2O3 after Co(acac)3, by 0.90 eV an atom; and C after AlI3, by 0.58 eV an atom. The model keeps such atoms on top, for another dose to remove, so a real film may be less pure, or that solid. The precursor's carbon has no sink in the model's main runs, so any that stays shuts the face, and limits the growth by assumption. A lack of deposition by the precursor alone, or a window's upper end, is therefore no sign that it's stable. In the other limit, if its carbon can also become graphite with no barrier, which may be too easy, the precursor alone first goes on depositing at 550 °C in rev-vdW-DF2. Only bare C atoms and chains become graphite, so any other fragments can jam the face, and delay that by over 100 K.", "rev-vdW-DF2": 25.0, "r²SCAN+rVV10": 0.0, "optB88-vdW": 0.0, "RPBE": 0.0}], "agreement": {"margin": 25.0, "all methods but RPBE": {"on_each_member's_sign": {"agree": 0, "disagree": 0, "too_close_to_tell": 10}, "on_each_pair's_order": {"agree": 0, "disagree": 0, "too_close_to_tell": 45}}, "all methods": {"on_each_member's_sign": {"agree": 0, "disagree": 0, "too_close_to_tell": 10}, "on_each_pair's_order": {"agree": 0, "disagree": 0, "too_close_to_tell": 45}}, "r²SCAN+rVV10 against rev-vdW-DF2": {"on_each_member's_sign": {"agree": 0, "disagree": 0, "too_close_to_tell": 10}, "on_each_pair's_order": {"agree": 0, "disagree": 0, "too_close_to_tell": 45}, "mean_difference": -5.0, "mean_absolute_difference_as_percent_of_the_mean_size": null, "mean_absolute_difference_in_changes_between_members_as_percent_of_their_mean_size": null}, "optB88-vdW against rev-vdW-DF2": {"on_each_member's_sign": {"agree": 0, "disagree": 0, "too_close_to_tell": 10}, "on_each_pair's_order": {"agree": 0, "disagree": 0, "too_close_to_tell": 45}, "mean_difference": -2.5, "mean_absolute_difference_as_percent_of_the_mean_size": null, "mean_absolute_difference_in_changes_between_members_as_percent_of_their_mean_size": null}, "RPBE against rev-vdW-DF2": {"on_each_member's_sign": {"agree": 0, "disagree": 0, "too_close_to_tell": 10}, "on_each_pair's_order": {"agree": 0, "disagree": 0, "too_close_to_tell": 45}, "mean_difference": -5.0, "mean_absolute_difference_as_percent_of_the_mean_size": null, "mean_absolute_difference_in_changes_between_members_as_percent_of_their_mean_size": null}}}]}